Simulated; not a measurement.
{"material": "C2/m CuAl(001) on P-4m2 InGaP₂(100) [zincblende (110)]", "family": "metals on semiconductors and insulators", "design": {"substrate": "InGaP2", "film": "CuAl", "fit": 1}, "method": "One abrupt interface between two stoichiometric slabs in vacuum, at 0 K, with the film strained to the substrate. Indices are on the axes of each space group's standard setting. Each crystal was relaxed beforehand in r²SCAN+rVV10 in VASP. The learned potential PET-MAD ranked its faces and endings, and with D3 chose the arrangement, and but for magnetic metals and some other magnets set the film's thinning and inner displacements and each slab's far face, which DFT holds as they are. r²SCAN+rVV10 in our DFT code (PAW, 480 eV, dipole correction) relaxed up to 6 Å on each side of the interface, and the same atoms of each slab alone, for up to three pairs of endings. The values are those of the pair with the highest work of separation less the cost of its two cuts, which is the potential's less what the bare slabs gain in DFT. Band edges are those of the unstrained bulk crystals in HSE06, plus any spin–orbit shift from r²SCAN in VASP, lined up by the atoms' potentials in each slab's middle, and followed to the interface along any field there.", "check_against_measurements": {"summary": "The barriers were compared with published measurements on 249 pairs, whatever face was measured and with a pair's two barriers related by its measured gap, and were 0.45 eV off for electrons and 0.53 for holes (root mean square), with the largest misses on wide gaps. Their differences between two substrates under one metal beat predicting none, though for electrons only narrowly without the gaps of over 5 eV, but those between two metals on one substrate didn't: they were 0.44 eV off against 0.38, though 70% of those measured at 0.2 eV or more had the right sign. The works were compared with those of 62 pairs, mostly from liquid drops on ceramics or glass and then raised by 28% (the median by which the solid metals' calculated surface energies exceed their liquids' measured surface tensions), and were 0.76 J/m² too high on average, most of all on nitrides, SiC and diamond, and their differences were worse than predicting none (1.04 against 0.54 J/m²). The dipole is unchecked. Where two metals' barriers were calculated to differ by 0.65 eV or more, the measured difference was typically a third of that, so a ranking of metals is the calculation's, and may not hold in real contacts. The 25 electron barriers that were calculated at 0.6 eV or less, with 1.5 eV or more for holes, were 0.5 eV too low on average. About a fifth of the library was added after this comparison: most of its magnets, ordered alloys and semimetals, every crystal of over 24 atoms, and those with Pr, Nd or a noble gas. Eleven electron barriers with those metals, seven of them Cr's, were then 0.77 eV off, or 0.43 without Cr on BN, which was 2.2 eV too low. Three more were stopped unfinished.", "properties": {"electron barrier": {"bar": "missed, with an error in a change of substrate of 0.63 eV, against a bar of 0.40 and 1.31 for predicting no change", "least_change_taken_as_resolved": "0.65 eV"}, "hole barrier": {"bar": "missed, with an error in a change of substrate of 0.80 eV, against a bar of 0.40 and 1.71 for predicting no change", "least_change_taken_as_resolved": "0.8 eV"}}, "failed": {"a barrier's change between two metals on one substrate": "an error of 0.44 eV, against a bar of 0.40 and 0.38 for predicting no change", "work of separation": "an error in a change of 1.04 J/m², against a bar of 0.45 and 0.54 for predicting no change"}}, "known_limit": "Against measurements of liquid metals on crystals with a gap, this method's works of separation did worse than predicting no change. They are those of ideal, clean faces, and can be many times the measured ones, above all on diamond, SiC and nitrides.", "warnings": ["Under this face, InGaP₂'s ordered cell has planes with unlike shares of In and Ga, where a random alloy's are alike. So its bare levels and the values belong to this ordering and ending, and needn't be the alloy's.", "InGaP₂ is a small ordered cell, which stands for a crystal whose mixed atoms are usually disordered. Its gap and band edges may differ from a random one's by a few tenths of an eV.", "Nothing tests how far the two crystals would react in time, or whether this interface could be grown. Other faces, endings or oxygen contents can give very different values."], "substrate": {"formula": "InGaP2", "space_group": "P-4m2", "lattice_lengths_A": [3.985, 3.985, 5.709], "face": "(100)", "cells_in_the_ending": 1, "outer_planes_before_relaxing": "InP, GaP at 2.0 Å", "on_the_relaxed_bare_face": "each element's outermost atom lies at a depth of 0.0 Å for P, 0.6 Å for In and 2.1 Å for Ga", "hse06_gap_eV": 1.78, "r2scan_rvv10_gap_without_spin_orbit_coupling_eV": 1.39, "spin_orbit_coupling_included": true, "bare_ionisation_energy_eV": 5.42, "bare_electron_affinity_eV": 3.64}, "film": {"formula": "CuAl", "space_group": "C2/m", "lattice_lengths_A": [11.932, 4.062, 6.834], "face": "(001)", "cells_in_the_ending": 1, "outer_planes_before_relaxing": "Cu₂, Al₂ at 1.4 Å, Al at 1.7 Å, Cu₂ at 3.0 Å", "on_the_relaxed_bare_face": "each element's outermost atom lies at a depth of 0.0 Å for Cu and 1.3 Å for Al", "note": "The lattice lengths are the unstrained crystal's, and the bare levels the strained film's.", "bare_work_function_eV": 4.47}, "fit": "2 cells of CuAl(001) on 2 of InGaP₂(100), with [010] along [010], in 45.5 Å² and 108 atoms; the film is strained by −1.9% and −4.3% in the plane and +2.9% along its normal", "values": {"electron_barrier_eV": 0.81, "hole_barrier_eV": 0.97, "work_of_separation_J_per_m2": 1.95, "shortest_distance_across_A": 2.27, "interface_dipole_eV": 0.02}, "standard_errors": {"electron_barrier_eV": 0.03, "hole_barrier_eV": 0.03, "interface_dipole_eV": 0.13, "shortest_distance_across_A": 0.01}, "definitions": {"electron_barrier_eV": "The substrate's conduction edge less the Fermi level.", "hole_barrier_eV": "The Fermi level less the substrate's valence edge.", "work_of_separation_J_per_m2": "The energy to part the interface into two relaxed slabs, with the film still strained.", "shortest_distance_across_A": "The shortest distance between an atom of the substrate and one of the film.", "interface_dipole_eV": "How far joining raises the film's levels against the substrate's, from where a common vacuum level puts them.", "standard_errors": "Rough allowances for tied endings, a field in a slab, charge in r²SCAN's bands or a semimetal's gap on the k-mesh. They aren't statistical, and leave out the method's own error."}, "search": ["the learned potential PET-MAD, with D3's dispersion, relaxed 96 placings of 6 pairs of endings, and has a work of separation of 2.08 J/m² for this one", "InGaP₂ ends, before relaxing and in one cell of its face, in InP, GaP at 2.0 Å", "CuAl ends, before relaxing and in one cell of its face, in Cu₂, Al₂ at 1.4 Å, Al at 1.7 Å, Cu₂ at 3.0 Å", "InGaP₂'s indices are on its ordered cell's axes, and its (100) is the (110) face of its parent zincblende"], "other_endings": ["in the same DFT with CuAl ending in Cu₂, CuAl₂ at 1.3 Å, Cu₂ at 2.7 Å, which ranks 0.07 J/m² behind: electron barrier 0.88 eV, hole barrier 0.90 eV, dipole +0.28 eV and work of separation 1.94 J/m², with a bare work function of 4.80 eV for CuAl and Cu–P nearest across (its joined cell's furthest atom, of In, moved 0.50 Å)", "in the same DFT with InGaP₂ ending in GaP, InP at 2.0 Å, which ranks 0.12 J/m² behind: electron barrier 0.73 eV, hole barrier 1.05 eV, dipole −0.24 eV and work of separation 1.83 J/m², with a bare ionisation energy of 5.76 eV for InGaP₂ and Cu–P nearest across (its joined cell's furthest atom, of P, moved 0.78 Å)", "another pair of endings ties with the first, in this ranking or in the potential's alone, so its values could have come first"], "bonding": "shortest distance across 2.27 Å (Cu–P, the film's atom first); contacts within 1.17 times their covalent radii and 0.7 Å of both atoms' shortest: Cu–P 8.8 per nm² at 2.27–2.37 Å, Cu–In 8.8 per nm² at 2.62–2.63 Å, Al–In 4.4 per nm² at 2.93 Å", "structure": {"cell_A": [[3.985, 0.0, 0.0], [0.0, 11.418, 0.0], [0.0, 0.0, 53.76]], "symbols": "Ga P In P Ga P In P Ga P In P Ga P In P Ga P In P Ga P In P Ga P In P Ga P In P Ga P In P Ga P In P Ga P In P Ga P In P Al Cu Al Cu Cu Al Al Al Cu Cu Al Cu Al Cu Cu Al Al Al Cu Cu Al Cu Al Cu Cu Al Al Al Cu Cu Al Cu Al Cu Cu Al Al Al Cu Cu Al Cu Al Cu Cu Al Al Al Cu Cu Al Cu Al Cu Cu Al Al Al Cu Cu", "substrate_atoms": 48, "positions_from_the_learned_potential_A": [[1.99, 2.5, 7.76], [3.98, 1.45, 7.07], [0.0, 0.02, 9.2], [1.99, 4.18, 9.38], [1.99, 2.84, 11.35], [0.0, 1.52, 11.29], [0.0, 0.0, 13.31], [1.99, 4.16, 13.31], [1.99, 2.85, 15.3], [0.0, 1.55, 15.3], [0.0, 0.0, 17.3], [1.99, 4.16, 17.3], [1.99, 2.85, 19.29], [0.0, 1.55, 19.29], [0.0, 0.0, 21.28], [1.99, 4.16, 21.28], [1.99, 2.85, 23.27], [0.0, 1.55, 23.27], [3.95, 0.0, 25.27], [2.02, 4.17, 25.24], [1.86, 2.91, 27.23], [3.88, 1.58, 27.25], [0.29, 0.27, 29.37], [1.52, 4.1, 29.25], [1.99, 8.21, 7.76], [3.98, 7.16, 7.07], [0.0, 5.73, 9.2], [1.99, 9.89, 9.38], [1.99, 8.55, 11.35], [0.0, 7.23, 11.29], [0.0, 5.71, 13.31], [1.99, 9.87, 13.31], [1.99, 8.56, 15.3], [0.0, 7.26, 15.3], [0.0, 5.71, 17.3], [1.99, 9.87, 17.3], [1.99, 8.56, 19.29], [0.0, 7.26, 19.29], [0.0, 5.71, 21.28], [1.99, 9.87, 21.28], [1.99, 8.56, 23.27], [0.0, 7.26, 23.27], [0.03, 5.71, 25.27], [1.96, 9.88, 25.25], [2.12, 8.62, 27.23], [0.1, 7.29, 27.25], [3.69, 5.98, 29.37], [2.45, 9.81, 29.26], [0.99, 4.35, 46.69], [2.98, 5.75, 46.69], [2.98, 1.41, 46.6], [2.98, 3.65, 45.45], [0.99, 2.13, 45.42], [2.98, 5.82, 44.1], [0.99, 3.9, 43.85], [2.98, 1.99, 43.63], [0.99, 5.69, 42.34], [2.98, 4.15, 42.32], [0.99, 0.66, 41.02], [2.98, 2.05, 41.0], [0.99, 3.45, 40.99], [0.99, 5.66, 39.69], [2.98, 4.11, 39.63], [2.98, 2.1, 38.34], [2.98, 5.9, 38.12], [0.99, 3.98, 37.9], [0.99, 1.97, 36.6], [2.98, 0.42, 36.54], [2.98, 2.64, 35.25], [0.98, 4.03, 35.25], [2.98, 5.42, 35.24], [1.0, 1.94, 33.93], [2.99, 0.39, 33.91], [0.99, 4.07, 32.63], [3.02, 2.1, 32.31], [2.95, 5.94, 32.22], [3.08, 3.94, 30.9], [1.07, 2.36, 30.81], [2.98, 10.06, 46.69], [0.98, 0.04, 46.69], [0.98, 7.12, 46.6], [0.99, 9.36, 45.45], [2.98, 7.84, 45.42], [0.99, 0.11, 44.1], [2.98, 9.61, 43.85], [0.99, 7.7, 43.63], [2.98, 11.4, 42.34], [0.99, 9.85, 42.32], [2.98, 6.37, 41.02], [0.99, 7.76, 41.0], [2.98, 9.15, 40.99], [2.98, 11.37, 39.69], [0.99, 9.82, 39.63], [0.99, 7.81, 38.34], [0.99, 0.19, 38.12], [2.98, 9.69, 37.9], [2.98, 7.68, 36.6], [0.99, 6.13, 36.54], [0.98, 8.35, 35.25], [2.98, 9.74, 35.25], [0.99, 11.13, 35.24], [2.96, 7.65, 33.93], [0.97, 6.1, 33.91], [2.97, 9.78, 32.63], [0.94, 7.81, 32.31], [1.01, 0.23, 32.22], [0.88, 9.65, 30.89], [2.89, 8.07, 30.81]], "relaxed_positions_A": [[1.99, 2.5, 7.76], [3.98, 1.45, 7.07], [0.0, 0.02, 9.2], [1.99, 4.18, 9.38], [1.99, 2.84, 11.35], [0.0, 1.52, 11.29], [0.0, 0.0, 13.31], [1.99, 4.16, 13.31], [1.99, 2.85, 15.3], [0.0, 1.55, 15.3], [0.0, 0.0, 17.3], [1.99, 4.16, 17.3], [1.99, 2.85, 19.29], [0.0, 1.55, 19.29], [0.0, 0.0, 21.28], [1.99, 4.16, 21.28], [1.99, 2.85, 23.27], [0.0, 1.55, 23.27], [3.95, -0.0, 25.27], [2.02, 4.17, 25.25], [1.87, 2.89, 27.24], [3.89, 1.56, 27.25], [0.27, 0.32, 29.42], [1.51, 4.09, 29.27], [1.99, 8.21, 7.76], [3.98, 7.16, 7.07], [0.0, 5.73, 9.2], [1.99, 9.89, 9.38], [1.99, 8.55, 11.35], [0.0, 7.23, 11.29], [0.0, 5.71, 13.31], [1.99, 9.87, 13.31], [1.99, 8.56, 15.3], [0.0, 7.26, 15.3], [0.0, 5.71, 17.3], [1.99, 9.87, 17.3], [1.99, 8.56, 19.29], [0.0, 7.26, 19.29], [0.0, 5.71, 21.28], [1.99, 9.87, 21.28], [1.99, 8.56, 23.27], [0.0, 7.26, 23.27], [0.03, 5.71, 25.27], [1.96, 9.88, 25.25], [2.11, 8.6, 27.24], [0.09, 7.27, 27.25], [3.71, 6.02, 29.42], [2.46, 9.8, 29.27], [0.99, 4.39, 46.76], [2.98, 5.79, 46.76], [2.98, 1.45, 46.67], [2.98, 3.69, 45.52], [0.99, 2.17, 45.48], [2.98, 5.86, 44.17], [0.99, 3.94, 43.92], [2.98, 2.03, 43.69], [0.99, 5.73, 42.41], [2.98, 4.18, 42.39], [0.99, 0.7, 41.08], [2.98, 2.09, 41.07], [0.99, 3.48, 41.06], [0.99, 5.7, 39.76], [2.98, 4.15, 39.7], [2.98, 2.14, 38.4], [2.98, 5.94, 38.18], [0.99, 4.02, 37.97], [0.99, 2.01, 36.67], [2.98, 0.46, 36.61], [2.98, 2.65, 35.3], [0.98, 4.06, 35.3], [2.97, 5.47, 35.3], [1.0, 1.98, 33.95], [3.0, 0.4, 33.94], [0.98, 4.1, 32.65], [3.02, 2.1, 32.32], [2.95, 5.94, 32.25], [3.07, 3.94, 30.91], [1.07, 2.37, 30.84], [2.98, 10.1, 46.76], [0.98, 0.08, 46.76], [0.98, 7.16, 46.67], [0.99, 9.4, 45.52], [2.98, 7.88, 45.48], [0.99, 0.15, 44.17], [2.98, 9.65, 43.92], [0.99, 7.74, 43.69], [2.98, 11.44, 42.41], [0.99, 9.89, 42.39], [2.98, 6.41, 41.08], [0.99, 7.8, 41.07], [2.98, 9.19, 41.06], [2.98, 11.41, 39.76], [0.99, 9.86, 39.7], [0.99, 7.85, 38.4], [0.99, 0.23, 38.18], [2.98, 9.73, 37.97], [2.98, 7.72, 36.67], [0.99, 6.17, 36.61], [0.99, 8.36, 35.3], [2.99, 9.77, 35.3], [1.0, 11.18, 35.3], [2.97, 7.69, 33.95], [0.97, 6.11, 33.94], [2.98, 9.8, 32.65], [0.95, 7.81, 32.32], [1.02, 0.23, 32.25], [0.89, 9.65, 30.9], [2.9, 8.08, 30.84]], "largest_force_eV_per_A": 0.009}, "run_times": ["structure search with the learned potential PET-MAD and D3 (108 atoms): 336 s on 16 vCPUs (AMD EPYC).", "r²SCAN+rVV10 potentials and edges of a bulk crystal in our DFT code (4 atoms): 5 s on 16 vCPUs (AMD EPYC).", "HSE06 band edges of a bulk crystal in our DFT code (4 atoms): 8 s on 16 vCPUs (AMD EPYC).", "r²SCAN+rVV10 relaxation of a slab in our DFT code, 7 runs (48 to 108 atoms): 47 to 200 s each on 16 vCPUs (AMD EPYC, Intel Xeon).", "r²SCAN+rVV10 single point of a slab in our DFT code, 7 runs (48 to 108 atoms): 41 to 381 s each on 16 vCPUs (AMD EPYC)."]}